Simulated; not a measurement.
{"reaction": "IrCp(CO) + H2O → IrHCp(OH)(CO)", "what": "Oxidative addition in the gas: the metal inserts into the O–H bond of H2O.", "abbreviations": {"Cp": "cyclopentadienyl, C5H5"}, "about": "One reaction of two uncharged molecules in the gas. The first is a precursor for atomic layer or chemical vapour deposition, a fragment of one or the product of its earlier exchanges, and the other a co-reactant, etchant, by-product or radical that it may meet. Such reactions run where doses overlap, and are only analogues of those on a surface. The reaction was listed by rule, so the same pair may react faster in another way, and its molecules may never have been made. Each is taken as a monomer, though some, such as BH3 and many of Al's, dimerise. Formulas show which atoms are joined, and no multiple bonds.", "method": {"program": "PySCF 2.15.1, in Gaussian basis sets with density fitting. Elements beyond Kr have scalar-relativistic core potentials, and lighter ones no relativity.", "search": "The learned potential OrbMol-v2 searched each molecule's shapes, conformers and spins. It sought the path from random guesses with the bonds half made, and by drawing the free molecules together, and followed each saddle down on both sides. Isomers of one complex are taken to interconvert freely.", "structures": "The lowest few forms of each molecule and the lowest path's saddles were relaxed in ωB97X-D3(BJ), in def2-TZVP with def2-SVP on C and H. So were that path's intermediates, and the reactants' complex and the deepest one where the potential binds them by over 34 kJ/mol, in one whole spin. That functional also gave the harmonic vibrations (by finite differences), the dipoles, the Mayer bond orders and the Hirshfeld charges, whose free atoms are spherical, spin-restricted Hartree–Fock ones.", "energies": "Single points on those structures in def2-TZVPD, with no counterpoise correction. ωB97M-V is the main method, and each molecule has the spin that is lowest in it. Open shells are unrestricted, and so is a singlet saddle, pair's complex or molecule with a partly filled d shell, where ωB97X-D3(BJ) finds that lower. Those states were tested for stability only in that functional, from which the others start. The d⁰ molecules of Cr, Ru and Os were tested too, unless a doubt says otherwise, but are taken as open shells only where all four functionals prefer that by 8 kJ/mol or more, since exact exchange favours it. Other singlet molecules are restricted and untested. r²SCAN has no exact exchange, and usually puts barriers too low. Spin–orbit coupling is left out, but for the levels of free O, OH and halogen atoms, which are from separate first-order PBE0 runs in our DFT code.", "CCSD(T)": "On restricted Hartree–Fock orbitals with a frozen core, in def2-TZVPP, plus MP2's change on going to def2-QZVPP. It isn't extrapolated to a complete basis. Transition metals' outer s and p shells, and the d shells of Ga to Br and In to I, are correlated in these valence bases with no counterpoise correction, which overbinds their saddles and complexes (by up to 26 kJ/mol, or 39%, in a few tests in MP2).", "thermal_terms": "Ideal gases at 1 bar, of rigid rotors with unscaled harmonic vibrations, each in one conformer. The entropy of modes under about 100 cm⁻¹ is damped by Grimme's formula. All the methods share these terms.", "rates": "Transition-state theory from the free reactants over each saddle, with Eckart's tunnelling. That is in series with their meeting, as hard spheres 5 Å across, and with the products' parting, by detailed balance with such a meeting (or for a single product, with its falling apart at kT/h). They're forward rates, in the limit of high pressure, with any complex in a steady state. An error of 10 kJ/mol changes one eightfold at 300 °C. The shared entropies' error can be tenfold too, and isn't in the spread."}, "known_errors": ["Against measurements on small molecules, ωB97M-V missed three of our five marks. Its reaction enthalpies are off by 7 kJ/mol on average (8%) in 27 cases with no transition metal, which passed, and by 20 (24%) in 14 with one, which missed. Its 16 rates of abstraction are off threefold on average, which passed. Its 12 other rates are off twentyfold, and their changes between like cases by 106%, which missed. The worst are its only two of transition metals: Ti(NMe2)4 with NH3 is ten million times too slow, for no known reason, and Fe(CO)4 with H2, which changes spin, 20,000 times too fast. Its 20 activation energies are off by 7 kJ/mol (42%), which missed. In that order CCSD(T), which lacks that Ti case, is off by 6%, 16%, elevenfold, eightfold and 21%. Four more cases have no calculated rate. Nearly all the rates are of silanes and germanes, and none is of Mo, W, Ru, Rh or Ir, nor of an exchange between centres, a silylation, an addition to an oxo or a transfer of O.", "In 47 random cases with a rate, most of them small, a separate search from other random starts gave one over ten times higher in 1 (2%), by 300,000 times, and over ten times lower in 2.", "DFT refines only the potential's lowest saddle for a stage, unless that fails. "], "molecules": {"IrCp(CO)": {"spin": "triplet", "other_spins_over_it_kJ_mol": {"singlet, as one determinant that mixes spins (⟨S²⟩ is 0.56 in ωB97M-V), so the pure spin's gap can be twice this": {"ωB97M-V": 9.7, "PW6B95-D3(BJ)": 6.1, "PBE0-D3(BJ)": 8.6, "r²SCAN-D4": 11.7}}, "charges_e": ["Ir +0.03"], "dipole_D": 2.92, "symmetry_number": 1}, "H2O": {"spin": "singlet", "reacting_bonds": ["O–H 0.96 Å, order 1.00"], "dipole_D": 2.05, "symmetry_number": 2}, "IrHCp(OH)(CO)": {"spin": "singlet", "reacting_bonds": ["Ir–O 2.02 Å, order 0.78", "Ir–H 1.58 Å, order 0.88"], "charges_e": ["Ir +0.19"], "dipole_D": 3.99, "symmetry_number": 1}}, "the_parted_bond_in_the_product": "O–H 2.46 Å, order 0.00", "reaction_enthalpy_at_298_K_kJ_mol": {"ωB97M-V": -125.8, "PW6B95-D3(BJ)": -119.4, "PBE0-D3(BJ)": -120.9, "r²SCAN-D4": -129.5, "CCSD(T)": -136.0, "range": "16.6 kJ/mol, 13% of their mean size", "signs": "agree"}, "of_which_zero_point_kJ_mol": 5.9, "reaction_entropy_at_298_K_J_mol_K": -160.7, "ωB97M-V_reaction_free_energy_at_1_bar_kJ_mol": {"100 °C": -65.8, "200 °C": -49.6, "300 °C": -33.6, "400 °C": -17.8}, "paths": [{"whole_spin": "singlet", "tries": 264, "path": "The lowest found. A lower one may exist.", "stages": [{"saddle_between": "the reactants' complex and the product, by descents on the potential, whose saddle is like this one", "imaginary_mode_cm-1": "1303i", "enthalpy_over_the_free_reactants_at_298_K_kJ_mol": {"ωB97M-V": -27.0, "PW6B95-D3(BJ)": -27.5, "PBE0-D3(BJ)": -31.8, "r²SCAN-D4": -41.4, "CCSD(T)": -42.1, "range": "15.1 kJ/mol, 44% of their mean size", "signs": "agree"}, "of_which_zero_point_kJ_mol": 0.0, "entropy_at_298_K_J_mol_K": -163.5, "parting": ["O–H 1.32 Å, order 0.37"], "forming": ["Ir–O 2.13 Å, order 0.50", "Ir–H 1.66 Å, order 0.59"], "charge_on_the_first_reactants_atoms_e": 0.06, "structure_Å": "Ir 0.00 0.00 0.00; C 2.05 0.52 -0.77; H 2.91 0.67 -0.12; C 1.18 1.57 -1.26; H 1.25 2.62 -0.99; C 0.22 1.00 -2.12; H -0.58 1.53 -2.64; C 0.42 -0.43 -2.09; H -0.14 -1.16 -2.67; C 1.61 -0.71 -1.33; H 2.08 -1.69 -1.20; C -1.56 -0.93 0.28; O -2.53 -1.53 0.44; O 0.01 0.90 1.93; H 0.36 -0.33 1.59; H -0.88 0.87 2.28"}]}, {"whole_spin": "triplet", "tries": 240, "path": "The lowest found. A lower one may exist.", "stages": [{"saddle_between": "the reactants' complex and the product, by descents in DFT", "imaginary_mode_cm-1": "115i", "enthalpy_over_the_free_reactants_at_298_K_kJ_mol": {"ωB97M-V": 129.4, "PW6B95-D3(BJ)": 122.7, "PBE0-D3(BJ)": 119.4, "r²SCAN-D4": 104.7, "range": "24.7 kJ/mol, 21% of their mean size", "signs": "agree"}, "of_which_zero_point_kJ_mol": -7.1, "entropy_at_298_K_J_mol_K": -131.9, "parting": ["O–H 2.06 Å, order 0.09"], "forming": ["Ir–O 2.91 Å, order 0.18", "Ir–H 1.61 Å, order 0.84"], "charge_on_the_first_reactants_atoms_e": 0.14, "spin_on_them": 1.12, "structure_Å": "Ir 0.00 0.00 0.00; C 2.04 0.86 0.35; H 2.52 0.76 1.33; C 1.17 1.92 -0.05; H 0.91 2.79 0.55; C 0.73 1.66 -1.39; H 0.08 2.29 -1.99; C 1.33 0.43 -1.81; H 1.18 -0.05 -2.77; C 2.11 -0.08 -0.72; H 2.69 -1.00 -0.73; C -1.70 0.38 0.65; O -2.73 0.64 1.08; O 0.89 -0.76 2.66; H 0.01 -1.34 0.89; H -0.03 -0.66 2.97"}]}], "rates": {"whole_spin": "singlet", "°C": [100, 200, 300, 400], "log10_rate_constant_cm3_per_molecule_and_s": {"ωB97M-V": [-11.2, -11.8, -12.1, -12.4], "PW6B95-D3(BJ)": [-11.1, -11.7, -12.1, -12.3], "PBE0-D3(BJ)": [-10.5, -11.3, -11.7, -12.0], "r²SCAN-D4": [-9.5, -10.2, -10.8, -11.2], "CCSD(T)": [-9.5, -10.2, -10.8, -11.2], "range": [1.7, 1.6, 1.3, 1.2]}, "ωB97M-V_log10_chance_per_collision": [-1.9, -2.6, -3.0, -3.2], "ωB97M-V_limited_at_300_°C_by": "a saddle", "ωB97M-V_tunnelling_factor_at_the_highest_saddle": [1.0, 1.0, 1.0, 1.0]}, "doubts": ["A single product has to lose its energy in collisions, so at a reactor's low pressure the rate can be far lower, or the product may fall apart in another way.", "An open 5d shell has strong spin–orbit coupling, which is left out, and can move these energies by tens of kJ/mol.", "Some of these results are doubtful; see the notes after them."], "notes_on_the_results": {"doubts": ["The rate is the singlet path's, which the reactants in their lowest spins can reach only by a change of spin. That crossing wasn't calculated, and can make it far slower.", "The triplet path, which the reactants enter with no crossing, gives a log10 rate constant of -24.9 at 300 °C in ωB97M-V, which is what would remain if they never crossed on the way in.", "Its highest saddle lies below the free reactants in electronic energy, where transition-state theory overstates the rate. No barrier was sought on the way into the complex before it."]}, "run_times": ["search over shapes, conformers and spins, with the learned potential OrbMol-v2, 3 runs (3 to 16 atoms): 13 to 96 s each on 4 vCPUs (AMD EPYC, Intel Xeon).", "ωB97X-D3(BJ) relaxations and vibrations, and single points in four functionals, in PySCF, 2 runs (13 to 16 atoms): 1,059 to 1,896 s each on 8 vCPUs (AMD EPYC).", "ωB97X-D3(BJ) relaxations and vibrations, and single points in four functionals, in PySCF (3 atoms): 18 s on 4 vCPUs (AMD EPYC).", "search for a reaction's path, with the learned potential OrbMol-v2, 6 runs (16 atoms): 321 to 467 s each on 16 vCPUs (AMD EPYC, Intel Xeon).", "ωB97X-D3(BJ) saddle search and vibrations, and single points in four functionals, in PySCF, 2 runs (16 atoms): 926 to 4,937 s each on 8 vCPUs (AMD EPYC, Intel Xeon).", "CCSD(T) in a triple-zeta basis, and MP2 in that and a quadruple-zeta one, in PySCF, 3 runs (13 to 16 atoms): 3,191 to 7,617 s each on 32 vCPUs (AMD EPYC).", "CCSD(T) in a triple-zeta basis, and MP2 in that and a quadruple-zeta one, in PySCF (3 atoms): 5 s on 4 vCPUs (AMD EPYC)."]}